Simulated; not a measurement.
{"formula": "Ca6V2N6H", "space_group": "R-3", "property": "magnetic ground state among collinear orders", "method": {"name": "r²SCAN", "program": "dft", "known_error": "On insulators without a U in our tests, it told rightly whether a magnet has a net moment or is an antiferromagnet in 124 of 135, missed measured ordered moments by 0.4 μB on average, and gave an order to 9 of 22 that really have none. Its competing phases and elements may have used any of our builds. Put on one zero, their energies agreed within 0.13 meV per atom in nine of ten, but about one magnetic run in fifty ended in another state."}, "notes": ["The moments are spins alone, and a site's is that within a sphere whose radius is about 0.4 of its atom's shortest bond."], "caution": "Some of these results are doubtful; see the notes after them.", "values": {"magnetic_order": "antiferromagnetic", "kind_of_order_is_decided_in_this_method": false, "net_moment_μB_per_formula_unit": 0.0, "site_moments_μB": {"V": [0.18, -0.18]}, "list_of_orders": [{"order": "parallel spins", "energy_meV_per_magnetic_atom": 0}, {"order": "spins opposed in 1/3 of the V–V pairs at 5.26 Å and 2/3 at 6.41 Å", "energy_meV_per_magnetic_atom": 9.2}, {"order": "the ground state's order (spins opposed in 2/3 of the V–V pairs at 5.26 Å and 2/3 at 6.41 Å)", "energy_meV_per_magnetic_atom": 12.5}, {"order": "spins opposed in all of the V–V pairs at 5.26 Å and none at 6.41 Å", "energy_meV_per_magnetic_atom": 15.2}]}, "structure": {"cell": {"a": 9.055, "c": 9.32}, "sites": [["Ca", "18f", 0.0549, 0.2716, 0.157], ["V", "6c", 0, 0, 0.3664], ["N", "18f", 0.0458, 0.2127, 0.6844], ["H", "3a", 0, 0, 0]], "relaxed_in": "r²SCAN", "starting_structure": "a guess, made by putting other elements into another crystal's structure, and relaxing or resizing it with learned potentials"}, "ground_state": {"method": "r²SCAN", "program": "dft", "energy_above_hull_meV_per_atom": 0}, "notes_on_the_results": {"notes": ["By their coarse meshes of k-points, the list's energies can be several meV off.", "The magnetic order is undecided, since the lowest states are too close to rank with confidence. One of them has a net moment of 1.0 μB per formula unit, and the values are for another. Spins are parallel out to 2.49 Å, and opposed in 2/3 of the V–V pairs at 5.26 Å and in 2/3 at 6.08 Å. The spins form alternating (110) layers, 4.5 Å apart.", "This is the lowest state found from 11 collinear starts. The list's distances and energies, per V, are from rougher runs with fewer k-points, on the structure to which parallel spins first relaxed. With the two compared states relaxed and with the full k-points, this state lies 1.6 meV per V below parallel spins. The list leaves out further states, from +16.8 up.", "Parallel spins gain 3.6 meV per V when they are relaxed from this order's own structure. The comparison of the orders is with that state, on a finer k-mesh than the other final runs', on whose own mesh it lies 1.6 meV per V above this one.", "In its magnetic order, a distortion strains the crystal by up to 0.8% and shifts atoms by up to 0.05 Å, which is averaged out in the structure that is given. Before that averaging, V has 3 N (1 at 1.79, 1 at 1.83 and 1 at 1.84 Å).", "In r²SCAN, a gap as narrow as this crystal's is often half the real one, or less."]}}